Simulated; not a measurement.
{"series": "The (010) films of PdSi (MnP type)", "what_changes": "the thickness", "about": "These values are gathered from the members' own records, and the series may have further members that aren't given here. A pair of members is compared in the methods that have both. The methods disagree on it if two put it in opposite orders, each by more than any stated margin, and it's otherwise too close to tell if one is within that margin. Signs are counted likewise. A percentage is null where the mean size is within the margin. Agreement between methods doesn't show that they're right.", "quantities": [{"quantity": "the ballistic conductance per area along [100], in 1/(fΩ m²)", "methods_and_checks": ["Plane-wave DFT in VASP, for perfect, free-standing cuts through the crystal, relaxed in r²SCAN in their shortest repeat, and scaled to each other method's lattice. PBEsol+SOC has spin–orbit coupling. Sizes are nominal. The ballistic conductance counts the open channels at 300 K, and isn't a resistivity. It hasn't been checked against measurements."], "members": [{"member": "0.17 nm, of Pd2Si2", "note": "As cut, this single layer is a row of separate chains, rather than a bonded sheet. An atom moved by 0.7 Å from the ideal cut, so this has partly rebuilt itself, and may no longer have the named faces or the crystal's packing.", "r²SCAN": 0.896, "PBEsol": 1.06, "RPBE": 0.817, "PBEsol+SOC": 1.05}, {"member": "0.52 nm, of Pd6Si6", "r²SCAN": 0.385, "PBEsol": 0.363, "RPBE": 0.385, "PBEsol+SOC": 0.362}, {"member": "0.69 nm, of Pd8Si8", "r²SCAN": 0.573, "PBEsol": 0.582, "RPBE": 0.56, "PBEsol+SOC": 0.58}, {"member": "0.86 nm, of Pd10Si10", "r²SCAN": 0.501, "PBEsol": 0.502, "RPBE": 0.479, "PBEsol+SOC": 0.474}, {"member": "1.21 nm, of Pd14Si14", "r²SCAN": 0.565, "PBEsol": 0.571, "RPBE": 0.511, "PBEsol+SOC": 0.563}, {"member": "1.38 nm, of Pd16Si16", "r²SCAN": 0.489, "PBEsol": 0.501, "RPBE": 0.469, "PBEsol+SOC": 0.499}], "agreement": {"margin": 0.02, "all methods": {"on_each_member's_sign": {"agree": 6, "disagree": 0}, "on_each_pair's_order": {"agree": 13, "disagree": 0, "too_close_to_tell": 2}}, "PBEsol against r²SCAN": {"on_each_member's_sign": {"agree": 6, "disagree": 0}, "on_each_pair's_order": {"agree": 13, "disagree": 0, "too_close_to_tell": 2}, "mean_difference": 0.0283, "mean_absolute_difference_as_percent_of_the_mean_size": 6.3, "mean_absolute_difference_in_changes_between_members_as_percent_of_their_mean_size": 33.6}, "RPBE against r²SCAN": {"on_each_member's_sign": {"agree": 6, "disagree": 0}, "on_each_pair's_order": {"agree": 13, "disagree": 0, "too_close_to_tell": 2}, "mean_difference": -0.0313, "mean_absolute_difference_as_percent_of_the_mean_size": 5.5, "mean_absolute_difference_in_changes_between_members_as_percent_of_their_mean_size": 18.1}, "PBEsol+SOC against r²SCAN": {"on_each_member's_sign": {"agree": 6, "disagree": 0}, "on_each_pair's_order": {"agree": 13, "disagree": 0, "too_close_to_tell": 2}, "mean_difference": 0.0198, "mean_absolute_difference_as_percent_of_the_mean_size": 6.5, "mean_absolute_difference_in_changes_between_members_as_percent_of_their_mean_size": 35.3}}}, {"quantity": "the ballistic conductance per area along [001], in 1/(fΩ m²)", "methods_and_checks": ["Plane-wave DFT in VASP, for perfect, free-standing cuts through the crystal, relaxed in r²SCAN in their shortest repeat, and scaled to each other method's lattice. PBEsol+SOC has spin–orbit coupling. Sizes are nominal. The ballistic conductance counts the open channels at 300 K, and isn't a resistivity. It hasn't been checked against measurements."], "members": [{"member": "0.17 nm, of Pd2Si2", "note": "As cut, this single layer is a row of separate chains, rather than a bonded sheet. An atom moved by 0.7 Å from the ideal cut, so this has partly rebuilt itself, and may no longer have the named faces or the crystal's packing.", "r²SCAN": 0.842, "PBEsol": 1.01, "RPBE": 0.747, "PBEsol+SOC": 0.999}, {"member": "0.52 nm, of Pd6Si6", "r²SCAN": 0.54, "PBEsol": 0.536, "RPBE": 0.526, "PBEsol+SOC": 0.51}, {"member": "0.69 nm, of Pd8Si8", "r²SCAN": 0.377, "PBEsol": 0.384, "RPBE": 0.372, "PBEsol+SOC": 0.381}, {"member": "0.86 nm, of Pd10Si10", "r²SCAN": 0.362, "PBEsol": 0.37, "RPBE": 0.353, "PBEsol+SOC": 0.34}, {"member": "1.21 nm, of Pd14Si14", "r²SCAN": 0.391, "PBEsol": 0.392, "RPBE": 0.361, "PBEsol+SOC": 0.369}, {"member": "1.38 nm, of Pd16Si16", "r²SCAN": 0.3, "PBEsol": 0.308, "RPBE": 0.294, "PBEsol+SOC": 0.305}], "agreement": {"margin": 0.01, "all methods": {"on_each_member's_sign": {"agree": 6, "disagree": 0}, "on_each_pair's_order": {"agree": 13, "disagree": 1, "too_close_to_tell": 1}}, "PBEsol against r²SCAN": {"on_each_member's_sign": {"agree": 6, "disagree": 0}, "on_each_pair's_order": {"agree": 14, "disagree": 0, "too_close_to_tell": 1}, "mean_difference": 0.0313, "mean_absolute_difference_as_percent_of_the_mean_size": 7.0, "mean_absolute_difference_in_changes_between_members_as_percent_of_their_mean_size": 27.1}, "RPBE against r²SCAN": {"on_each_member's_sign": {"agree": 6, "disagree": 0}, "on_each_pair's_order": {"agree": 13, "disagree": 1, "too_close_to_tell": 1}, "mean_difference": -0.0265, "mean_absolute_difference_as_percent_of_the_mean_size": 5.7, "mean_absolute_difference_in_changes_between_members_as_percent_of_their_mean_size": 16.2}, "PBEsol+SOC against r²SCAN": {"on_each_member's_sign": {"agree": 6, "disagree": 0}, "on_each_pair's_order": {"agree": 14, "disagree": 1}, "mean_difference": 0.0153, "mean_absolute_difference_as_percent_of_the_mean_size": 8.5, "mean_absolute_difference_in_changes_between_members_as_percent_of_their_mean_size": 32.0}}}, {"quantity": "the excess energy over the bulk and any surplus element, for the nominal surface, as a mean of both faces, in J/m²", "methods_and_checks": ["Plane-wave DFT in VASP, for perfect, free-standing cuts through the crystal, relaxed in r²SCAN in their shortest repeat, and scaled to each other method's lattice. PBEsol+SOC has spin–orbit coupling. Sizes are nominal. The ballistic conductance counts the open channels at 300 K, and isn't a resistivity. It hasn't been checked against measurements."], "members": [{"member": "0.17 nm, of Pd2Si2", "note": "As cut, this single layer is a row of separate chains, rather than a bonded sheet. An atom moved by 0.7 Å from the ideal cut, so this has partly rebuilt itself, and may no longer have the named faces or the crystal's packing.", "r²SCAN": 1.63, "PBEsol": 1.77, "RPBE": 1.28}, {"member": "0.52 nm, of Pd6Si6", "r²SCAN": 1.38, "PBEsol": 1.53, "RPBE": 1.07}, {"member": "0.69 nm, of Pd8Si8", "r²SCAN": 1.44, "PBEsol": 1.59, "RPBE": 1.13}, {"member": "0.86 nm, of Pd10Si10", "r²SCAN": 1.46, "PBEsol": 1.61, "RPBE": 1.14}, {"member": "1.21 nm, of Pd14Si14", "r²SCAN": 1.43, "PBEsol": 1.58, "RPBE": 1.12}, {"member": "1.38 nm, of Pd16Si16", "r²SCAN": 1.44, "PBEsol": 1.59, "RPBE": 1.13}], "agreement": {"margin": 0.03, "all methods": {"on_each_member's_sign": {"agree": 6, "disagree": 0}, "on_each_pair's_order": {"agree": 9, "disagree": 0, "too_close_to_tell": 6}}, "PBEsol against r²SCAN": {"on_each_member's_sign": {"agree": 6, "disagree": 0}, "on_each_pair's_order": {"agree": 9, "disagree": 0, "too_close_to_tell": 6}, "mean_difference": 0.148, "mean_absolute_difference_as_percent_of_the_mean_size": 10.1, "mean_absolute_difference_in_changes_between_members_as_percent_of_their_mean_size": 3.7}, "RPBE against r²SCAN": {"on_each_member's_sign": {"agree": 6, "disagree": 0}, "on_each_pair's_order": {"agree": 9, "disagree": 0, "too_close_to_tell": 6}, "mean_difference": -0.318, "mean_absolute_difference_as_percent_of_the_mean_size": 21.8, "mean_absolute_difference_in_changes_between_members_as_percent_of_their_mean_size": 17.2}}}]}